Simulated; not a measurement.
{"material": "P6₃mc CdSe(11-20) on I-42d CuInS₂(101)", "family": "junctions of semiconductors and insulators", "design": {"substrate": "CuInS2", "film": "CdSe", "fit": 1}, "method": "One abrupt interface between two stoichiometric slabs in vacuum, at 0 K, with the film strained to the substrate. Indices are on the axes of each space group's standard setting. Each crystal was relaxed beforehand in r²SCAN+rVV10 in VASP. The learned potential PET-MAD ranked its faces and endings, and with D3 chose the arrangement, and but for magnetic metals and some other magnets set the film's thinning and inner displacements and each slab's far face, which DFT holds as they are. r²SCAN+rVV10 in our DFT code (PAW, 480 eV, dipole correction) relaxed up to 6 Å on each side of the interface, and the same atoms of each slab alone, for up to three pairs of endings. The values are those of the pair with the highest work of separation less the cost of its two cuts, which is the potential's less what the bare slabs gain in DFT. Band edges are those of the unstrained bulk crystals in HSE06, plus any spin–orbit shift from r²SCAN in VASP, lined up by the atoms' potentials in each slab's middle, and followed to the interface along any field there.", "check_against_measurements": {"summary": "The valence offsets were compared with published measurements on 103 pairs, whatever face was measured, and the conduction offsets on 40, many of them derived from measured gaps. They were 0.91 and 0.93 eV off (root mean square). Half of the valence offsets were within 0.38 eV, but 19 missed by over 1 eV, and the worst by 3.9 eV. Sorted afterwards, those with a face that is said to be made neutral by a partly filled plane, or with a warning of a field, did no better than predicting no change, and those with a gap of over 6 eV were about 1.2 eV off. The work and the dipole are unchecked. About a fifth of the library was added after this comparison: most of its magnets, ordered alloys and semimetals, every crystal of over 24 atoms, and those with Pr, Nd or a noble gas.", "properties": {"valence offset": {"bar": "missed, with a mean error in a change of 0.92 eV, against a bar of 0.35 and 1.76 for predicting no change", "least_change_taken_as_resolved": "0.95 eV"}, "conduction offset": {"bar": "missed, with a mean error in a change of 0.70 eV, against a bar of 0.35 and 1.42 for predicting no change", "least_change_taken_as_resolved": "0.95 eV"}}}, "known_limit": "Our DFT code often warns that a k-mesh, which is shifted off Γ, lacks the crystal's symmetry. For 107 bulk crystals with that warning, the HSE06 gaps were within 0.1 eV of VASP's. Its effect on the slabs is untested.", "warnings": ["Nothing tests how far the two crystals would react in time, or whether this interface could be grown. Other faces, endings or oxygen contents can give very different values."], "substrate": {"formula": "CuInS2", "space_group": "I-42d", "lattice_lengths_A": [5.497, 5.497, 11.102], "face": "(101)", "cells_in_the_ending": 1, "outer_planes_before_relaxing": "S, In at 0.8 Å, S at 1.4 Å, In at 2.0 Å", "on_the_relaxed_bare_face": "each element's outermost atom lies at a depth of 0.0 Å for S, 1.3 Å for In and 3.1 Å for Cu", "hse06_gap_eV": 1.19, "r2scan_rvv10_gap_without_spin_orbit_coupling_eV": 0.36, "spin_orbit_coupling_included": true, "bare_ionisation_energy_eV": 5.98, "bare_electron_affinity_eV": 4.79}, "film": {"formula": "CdSe", "space_group": "P6_3mc", "lattice_lengths_A": [4.328, 4.328, 7.049], "face": "(11-20)", "cells_in_the_ending": 1, "outer_planes_before_relaxing": "Cd₂Se₂, Cd₂Se₂ at 2.2 Å", "on_the_relaxed_bare_face": "each element's outermost atom lies at a depth of 0.0 Å for Se and 0.7 Å for Cd", "note": "The lattice lengths are the unstrained crystal's, and the bare levels the strained film's.", "hse06_gap_eV": 1.46, "r2scan_rvv10_gap_without_spin_orbit_coupling_eV": 1.08, "spin_orbit_coupling_included": true, "bare_ionisation_energy_eV": 6.1, "bare_electron_affinity_eV": 4.64}, "fit": "2 cells of CdSe(11-20) on 3 of CuInS₂(101), with [0001] along [11-1], in 102.2 Å² and 208 atoms; the film is strained by +0.5% and −3.9% in the plane and +1.8% along its normal", "values": {"valence_offset_eV": -0.52, "conduction_offset_eV": -0.25, "work_of_separation_J_per_m2": 0.54, "shortest_distance_across_A": 2.53, "interface_dipole_eV": -0.4, "alignment": "staggered (type II), with the lower conduction edge in CdSe and the higher valence edge in CuInS₂"}, "standard_errors": {}, "definitions": {"valence_offset_eV": "The film's valence edge less the substrate's.", "conduction_offset_eV": "The film's conduction edge less the substrate's.", "work_of_separation_J_per_m2": "The energy to part the interface into two relaxed slabs, with the film still strained.", "shortest_distance_across_A": "The shortest distance between an atom of the substrate and one of the film.", "interface_dipole_eV": "How far joining raises the film's levels against the substrate's, from where a common vacuum level puts them."}, "search": ["the learned potential PET-MAD, with D3's dispersion, relaxed 32 placings of 2 pairs of endings, and has a work of separation of 0.53 J/m² for this one", "CuInS₂ ends, before relaxing and in one cell of its face, in S, In at 0.8 Å, S at 1.4 Å, In at 2.0 Å", "CdSe ends, before relaxing and in one cell of its face, in Cd₂Se₂, Cd₂Se₂ at 2.2 Å"], "other_endings": ["in the same DFT with CuInS₂ ending in Cu, S at 0.6 Å, Cu at 1.2 Å, S at 1.7 Å, which ranks 0.07 J/m² behind: valence offset −0.36 eV, conduction offset −0.09 eV, dipole −0.16 eV and work of separation 0.47 J/m², with a bare ionisation energy of 5.90 eV for CuInS₂ and Se–Cu nearest across (its joined cell's furthest atom, of Cu, moved 0.79 Å)"], "bonding": "shortest distance across 2.53 Å (Cd–S, the film's atom first); contacts within 1.17 times their covalent radii and 0.7 Å of both atoms' shortest: Cd–S 2.9 per nm² at 2.53–2.63 Å, Se–In 2.9 per nm² at 2.68–2.75 Å", "structure": {"cell_A": [[-2.749, 6.194, 0.0], [-13.743, -6.194, 0.0], [0.0, 0.0, 61.44]], "symbols": "Cu S Cu S In S In S Cu S Cu S In S In S Cu S Cu S In S In S Cu S Cu S In S In S Cu S Cu S In S In S Cu S Cu S In S In S Cu S Cu S In S In S Cu S Cu S In S In S Cu S Cu S In S In S Cu S Cu S In S In S Cu S Cu S In S In S Cu S Cu S In S In S Cu S Cu S In S In S Cu S Cu S In S In S Cu S Cu S In S In S Cd Cd Se Se Cd Cd Se Se Cd Cd Se Se Cd Cd Se Se Cd Cd Se Se Cd Cd Se Se Cd Cd Se Se Cd Cd Se Se Cd Cd Se Se Cd Cd Se Se Cd Cd Se Se Cd Cd Se Se Cd Cd Se Se Cd Cd Se Se Cd Cd Se Se Cd Cd Se Se Cd Cd Se Se Cd Cd Se Se Cd Cd Se Se Cd Cd Se Se Cd Cd Se Se Cd Cd Se Se", "substrate_atoms": 120, "positions_from_the_learned_potential_A": [[-5.5, 0.66, 7.56], [-9.53, 2.06, 6.92], [-5.19, 3.42, 8.21], [-1.51, -0.63, 8.39], [-8.35, 1.44, 8.97], [-6.77, 3.24, 9.75], [-5.5, -1.04, 10.34], [-9.6, 0.86, 11.07], [-5.48, 2.63, 11.56], [-4.28, 4.49, 12.17], [-8.25, 0.14, 12.79], [-6.87, 1.93, 13.26], [-5.5, -2.34, 14.02], [-3.96, -0.49, 14.63], [-5.5, 1.36, 15.25], [-4.12, 3.29, 16.01], [-2.75, -1.12, 16.48], [-7.03, 0.73, 17.1], [-8.25, 2.58, 17.71], [-4.12, -1.83, 18.18], [-5.5, 0.1, 18.94], [-9.46, 1.95, 19.56], [-5.5, 3.8, 20.17], [-1.37, -0.47, 20.93], [-8.25, 1.32, 21.41], [-7.03, 3.17, 22.02], [-5.5, -1.17, 22.64], [-9.62, 0.61, 23.11], [-5.5, 2.54, 23.87], [-3.96, 4.39, 24.49], [-8.25, 0.05, 25.1], [-6.85, 1.95, 25.89], [-5.47, -2.45, 26.33], [-4.26, -0.57, 26.92], [-5.6, 1.19, 27.71], [-6.92, -3.05, 28.0], [-5.16, 5.09, 28.53], [-7.0, 0.74, 29.58], [-8.24, 2.9, 30.0], [-4.05, -1.28, 30.29], [-13.75, -5.53, 7.56], [-4.03, 2.06, 6.92], [-13.43, -2.77, 8.21], [-12.5, -0.63, 8.39], [-2.85, 1.44, 8.97], [-15.02, -2.96, 9.75], [-2.75, 5.15, 10.34], [-4.1, 0.86, 11.07], [-13.73, -3.57, 11.56], [-12.53, -1.71, 12.17], [-2.75, 0.14, 12.79], [-1.37, 1.93, 13.26], [-2.75, 3.85, 14.02], [-14.96, -0.49, 14.63], [-13.74, -4.83, 15.25], [-12.37, -2.91, 16.01], [-13.74, -1.12, 16.48], [-1.53, 0.73, 17.1], [-2.75, 2.58, 17.71], [-15.12, -1.83, 18.18], [-13.74, -6.1, 18.94], [-3.96, 1.95, 19.56], [-13.74, -2.39, 20.17], [-12.37, -0.47, 20.93], [-2.75, 1.32, 21.41], [-1.53, 3.17, 22.02], [-2.75, 5.02, 22.64], [-4.12, 0.61, 23.11], [-13.74, -3.66, 23.87], [-12.21, -1.81, 24.49], [-2.75, 0.05, 25.1], [-1.36, 1.95, 25.85], [-2.79, 3.69, 26.34], [-15.31, -0.65, 26.89], [-13.77, -4.99, 27.56], [-4.1, 2.92, 28.07], [-13.79, -1.34, 28.75], [-1.07, 0.68, 29.51], [-2.74, 2.39, 30.13], [-15.19, -1.79, 30.72], [-11.0, 0.66, 7.56], [-12.28, -4.14, 6.92], [-7.94, -2.77, 8.21], [-7.0, -0.63, 8.39], [-11.1, -4.75, 8.97], [-9.52, -2.96, 9.75], [-10.99, -1.04, 10.34], [-12.35, -5.34, 11.07], [-8.23, -3.57, 11.56], [-7.03, -1.71, 12.17], [-13.74, 0.14, 12.79], [-9.62, -4.27, 13.26], [-10.99, -2.34, 14.02], [-9.46, -0.49, 14.63], [-10.99, 1.36, 15.25], [-6.87, -2.91, 16.01], [-8.25, -1.12, 16.48], [-12.53, 0.73, 17.1], [-10.99, -3.61, 17.71], [-9.62, -1.83, 18.18], [-10.99, 0.1, 18.94], [-12.21, -4.24, 19.56], [-8.25, -2.39, 20.17], [-6.87, -0.47, 20.93], [-10.99, -4.88, 21.41], [-9.78, -3.02, 22.02], [-10.99, -1.17, 22.64], [-15.12, 0.61, 23.11], [-8.25, -3.66, 23.87], [-6.71, -1.81, 24.49], [-13.74, 0.05, 25.1], [-9.63, -4.2, 25.83], [-11.0, -2.43, 26.35], [-9.8, -0.56, 26.94], [-11.0, 1.33, 27.55], [-12.35, -3.22, 28.02], [-8.45, -1.25, 28.91], [-12.23, 0.45, 29.24], [-10.94, -3.92, 29.94], [-9.29, -2.38, 30.88], [-5.87, 4.07, 53.82], [-5.98, 0.3, 53.81], [-4.33, 2.14, 54.52], [-5.59, -2.14, 54.52], [-9.05, 3.01, 52.23], [-3.07, 1.98, 52.24], [-7.93, 0.61, 52.1], [-2.05, -0.47, 52.11], [-5.62, 4.53, 49.9], [-6.48, 0.42, 49.9], [-4.49, 2.15, 49.98], [-5.48, -2.01, 49.98], [-9.04, 3.01, 47.75], [-3.09, 1.98, 47.75], [-7.97, 0.61, 47.75], [-2.03, -0.43, 47.75], [-5.6, 4.56, 45.55], [-6.52, 0.43, 45.55], [-4.53, 2.16, 45.55], [-5.47, -1.98, 45.55], [-9.04, 3.01, 43.35], [-3.09, 1.98, 43.35], [-7.97, 0.61, 43.35], [-2.03, -0.43, 43.34], [-5.6, 4.56, 41.14], [-6.52, 0.43, 41.14], [-4.53, 2.16, 41.14], [-5.47, -1.98, 41.14], [-9.04, 3.01, 38.94], [-3.09, 1.98, 38.94], [-7.97, 0.61, 38.94], [-2.03, -0.43, 38.94], [-5.48, 4.55, 36.72], [-6.52, 0.36, 36.73], [-4.51, 2.1, 36.7], [-5.35, -2.01, 36.78], [-9.12, 2.65, 34.93], [-3.08, 1.94, 34.49], [-7.75, 0.49, 34.39], [-2.11, -0.52, 34.37], [-6.02, 4.14, 32.59], [-6.31, 0.06, 32.06], [-4.43, 2.02, 32.18], [-5.99, -2.54, 32.5], [-12.75, 0.97, 53.82], [-12.85, -2.79, 53.81], [-11.2, -0.96, 54.52], [-12.46, -5.23, 54.52], [-15.92, -0.09, 52.23], [-9.94, -1.12, 52.24], [-14.8, -2.49, 52.1], [-8.93, -3.57, 52.11], [-12.49, 1.43, 49.9], [-13.36, -2.68, 49.9], [-11.36, -0.95, 49.98], [-12.35, -5.11, 49.98], [-15.91, -0.09, 47.75], [-9.96, -1.12, 47.75], [-14.84, -2.49, 47.75], [-8.9, -3.53, 47.75], [-12.47, 1.46, 45.55], [-13.39, -2.67, 45.55], [-11.4, -0.94, 45.55], [-12.34, -5.08, 45.55], [-15.91, -0.09, 43.35], [-9.96, -1.12, 43.35], [-14.84, -2.49, 43.35], [-8.9, -3.53, 43.34], [-12.47, 1.46, 41.14], [-13.39, -2.67, 41.14], [-11.4, -0.94, 41.14], [-12.34, -5.08, 41.14], [-15.91, -0.09, 38.94], [-9.96, -1.12, 38.94], [-14.84, -2.49, 38.94], [-8.9, -3.53, 38.94], [-12.73, 1.4, 36.92], [-13.41, -2.61, 36.74], [-11.46, -0.88, 36.8], [-12.55, -5.1, 36.61], [-15.98, -0.03, 34.26], [-10.05, -0.88, 34.54], [-14.92, -2.42, 34.58], [-8.95, -3.23, 35.09], [-12.65, 1.69, 33.12], [-13.32, -2.16, 32.51], [-11.42, -0.42, 32.43], [-12.35, -4.6, 32.17]], "relaxed_positions_A": [[-5.5, 0.66, 7.56], [-9.53, 2.06, 6.92], [-5.19, 3.42, 8.21], [-1.51, -0.63, 8.39], [-8.35, 1.44, 8.97], [-6.77, 3.24, 9.75], [-5.5, -1.04, 10.34], [-9.6, 0.86, 11.07], [-5.48, 2.63, 11.56], [-4.28, 4.49, 12.17], [-8.25, 0.14, 12.79], [-6.87, 1.93, 13.26], [-5.5, -2.34, 14.02], [-3.96, -0.49, 14.63], [-5.5, 1.36, 15.25], [-4.12, 3.29, 16.01], [-2.75, -1.12, 16.48], [-7.03, 0.73, 17.1], [-8.25, 2.58, 17.71], [-4.12, -1.83, 18.18], [-5.5, 0.1, 18.94], [-9.46, 1.95, 19.56], [-5.5, 3.8, 20.17], [-1.37, -0.47, 20.93], [-8.25, 1.32, 21.41], [-7.03, 3.17, 22.02], [-5.5, -1.17, 22.64], [-9.62, 0.61, 23.11], [-5.5, 2.54, 23.87], [-3.96, 4.39, 24.49], [-8.25, 0.05, 25.1], [-6.86, 1.95, 25.9], [-5.48, -2.44, 26.33], [-4.27, -0.56, 26.92], [-5.59, 1.21, 27.7], [-6.91, -3.07, 28.02], [-5.16, 5.11, 28.52], [-6.99, 0.74, 29.59], [-8.25, 2.89, 30.02], [-4.06, -1.28, 30.29], [-13.75, -5.53, 7.56], [-4.03, 2.06, 6.92], [-13.43, -2.77, 8.21], [-12.5, -0.63, 8.39], [-2.85, 1.44, 8.97], [-15.02, -2.96, 9.75], [-2.75, 5.15, 10.34], [-4.1, 0.86, 11.07], [-13.73, -3.57, 11.56], [-12.53, -1.71, 12.17], [-2.75, 0.14, 12.79], [-1.37, 1.93, 13.26], [-2.75, 3.85, 14.02], [-14.96, -0.49, 14.63], [-13.74, -4.83, 15.25], [-12.37, -2.91, 16.01], [-13.74, -1.12, 16.48], [-1.53, 0.73, 17.1], [-2.75, 2.58, 17.71], [-15.12, -1.83, 18.18], [-13.74, -6.1, 18.94], [-3.96, 1.95, 19.56], [-13.74, -2.39, 20.17], [-12.37, -0.47, 20.93], [-2.75, 1.32, 21.41], [-1.53, 3.17, 22.02], [-2.75, 5.02, 22.64], [-4.12, 0.61, 23.11], [-13.74, -3.66, 23.87], [-12.21, -1.81, 24.49], [-2.75, 0.05, 25.1], [-1.36, 1.95, 25.86], [-2.78, 3.68, 26.33], [-15.31, -0.64, 26.9], [-13.77, -4.99, 27.58], [-4.09, 2.93, 28.08], [-13.79, -1.32, 28.75], [-1.07, 0.68, 29.54], [-2.73, 2.4, 30.12], [-15.19, -1.77, 30.74], [-11.0, 0.66, 7.56], [-12.28, -4.14, 6.92], [-7.94, -2.77, 8.21], [-7.0, -0.63, 8.39], [-11.1, -4.75, 8.97], [-9.52, -2.96, 9.75], [-10.99, -1.04, 10.34], [-12.35, -5.34, 11.07], [-8.23, -3.57, 11.56], [-7.03, -1.71, 12.17], [-13.74, 0.14, 12.79], [-9.62, -4.27, 13.26], [-10.99, -2.34, 14.02], [-9.46, -0.49, 14.63], [-10.99, 1.36, 15.25], [-6.87, -2.91, 16.01], [-8.25, -1.12, 16.48], [-12.53, 0.73, 17.1], [-10.99, -3.61, 17.71], [-9.62, -1.83, 18.18], [-10.99, 0.1, 18.94], [-12.21, -4.24, 19.56], [-8.25, -2.39, 20.17], [-6.87, -0.47, 20.93], [-10.99, -4.88, 21.41], [-9.78, -3.02, 22.02], [-10.99, -1.17, 22.64], [-15.12, 0.61, 23.11], [-8.25, -3.66, 23.87], [-6.71, -1.81, 24.49], [-13.74, 0.05, 25.1], [-9.63, -4.2, 25.84], [-11.0, -2.42, 26.34], [-9.79, -0.57, 26.96], [-11.0, 1.32, 27.54], [-12.36, -3.21, 28.01], [-8.43, -1.26, 28.9], [-12.22, 0.46, 29.27], [-10.96, -3.92, 29.91], [-9.29, -2.4, 30.88], [-5.88, 4.07, 53.83], [-5.98, 0.3, 53.82], [-4.33, 2.14, 54.53], [-5.59, -2.14, 54.53], [-9.05, 3.01, 52.25], [-3.07, 1.98, 52.25], [-7.93, 0.6, 52.12], [-2.06, -0.47, 52.12], [-5.62, 4.53, 49.92], [-6.48, 0.42, 49.92], [-4.49, 2.15, 49.99], [-5.48, -2.02, 49.99], [-9.04, 3.01, 47.76], [-3.09, 1.98, 47.76], [-7.97, 0.61, 47.76], [-2.03, -0.43, 47.76], [-5.6, 4.56, 45.56], [-6.52, 0.43, 45.56], [-4.53, 2.16, 45.56], [-5.47, -1.98, 45.56], [-9.04, 3.01, 43.36], [-3.09, 1.98, 43.36], [-7.97, 0.61, 43.36], [-2.03, -0.43, 43.36], [-5.6, 4.56, 41.15], [-6.52, 0.43, 41.16], [-4.53, 2.16, 41.16], [-5.47, -1.98, 41.15], [-9.04, 3.01, 38.95], [-3.09, 1.98, 38.95], [-7.97, 0.61, 38.95], [-2.03, -0.43, 38.95], [-5.47, 4.55, 36.71], [-6.51, 0.37, 36.74], [-4.49, 2.11, 36.71], [-5.35, -2.0, 36.81], [-9.11, 2.65, 34.94], [-3.08, 1.96, 34.49], [-7.73, 0.5, 34.4], [-2.11, -0.51, 34.38], [-6.02, 4.15, 32.57], [-6.28, 0.07, 32.03], [-4.42, 2.04, 32.19], [-5.99, -2.53, 32.53], [-12.75, 0.97, 53.83], [-12.85, -2.79, 53.82], [-11.2, -0.96, 54.53], [-12.46, -5.24, 54.53], [-15.92, -0.09, 52.25], [-9.94, -1.12, 52.25], [-14.8, -2.49, 52.12], [-8.93, -3.57, 52.12], [-12.49, 1.43, 49.92], [-13.36, -2.68, 49.92], [-11.37, -0.95, 49.99], [-12.36, -5.11, 49.99], [-15.91, -0.09, 47.76], [-9.96, -1.12, 47.76], [-14.84, -2.49, 47.76], [-8.91, -3.53, 47.76], [-12.48, 1.46, 45.56], [-13.39, -2.67, 45.56], [-11.4, -0.94, 45.56], [-12.34, -5.08, 45.56], [-15.91, -0.09, 43.36], [-9.96, -1.12, 43.36], [-14.84, -2.49, 43.36], [-8.91, -3.53, 43.36], [-12.48, 1.46, 41.15], [-13.39, -2.67, 41.16], [-11.4, -0.94, 41.16], [-12.34, -5.08, 41.15], [-15.91, -0.09, 38.95], [-9.96, -1.12, 38.95], [-14.84, -2.49, 38.95], [-8.91, -3.53, 38.95], [-12.75, 1.39, 36.92], [-13.41, -2.62, 36.74], [-11.46, -0.87, 36.82], [-12.57, -5.11, 36.62], [-15.98, -0.01, 34.23], [-10.02, -0.88, 34.56], [-14.93, -2.4, 34.59], [-8.95, -3.23, 35.12], [-12.61, 1.74, 33.07], [-13.32, -2.16, 32.5], [-11.41, -0.42, 32.46], [-12.34, -4.6, 32.19]], "largest_force_eV_per_A": 0.052}, "run_times": ["structure search with the learned potential PET-MAD and D3 (208 atoms): 266 s on 16 vCPUs (Intel Xeon).", "r²SCAN+rVV10 potentials and edges of a bulk crystal in our DFT code, 2 runs (4 to 8 atoms): 5 to 6 s each on 16 vCPUs (AMD EPYC).", "HSE06 band edges of a bulk crystal in our DFT code, 2 runs (4 to 8 atoms): 9 to 26 s each on 16 vCPUs (AMD EPYC, Intel Xeon).", "r²SCAN+rVV10 relaxation of a slab in our DFT code, 2 runs (208 atoms): 460 to 690 s each on 60 vCPUs (AMD EPYC).", "r²SCAN+rVV10 single point of a slab in our DFT code, 2 runs (208 atoms): 337 to 590 s each on 60 vCPUs (AMD EPYC, Intel Xeon).", "r²SCAN+rVV10 relaxation of a slab in our DFT code, 3 runs (88 to 120 atoms): 94 to 192 s each on 16 vCPUs (AMD EPYC, Intel Xeon).", "r²SCAN+rVV10 single point of a slab in our DFT code, 3 runs (88 to 120 atoms): 83 to 184 s each on 16 vCPUs (AMD EPYC)."]}